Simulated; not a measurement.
{"material": "Cmc2₁ Sr₂Nb₂O₇(010) on P4/nmm SnO(001)", "family": "junctions of semiconductors and insulators", "design": {"substrate": "SnO", "film": "Sr2Nb2O7", "fit": 1}, "method": "One abrupt interface between two stoichiometric slabs in vacuum, at 0 K, with the film strained to the substrate. Indices are on the axes of each space group's standard setting. Each crystal was relaxed beforehand in r²SCAN+rVV10 in VASP. The learned potential PET-MAD ranked its faces and endings, and with D3 chose the arrangement, and but for magnetic metals and some other magnets set the film's thinning and inner displacements and each slab's far face, which DFT holds as they are. r²SCAN+rVV10 in our DFT code (PAW, 480 eV, dipole correction) relaxed up to 6 Å on each side of the interface, and the same atoms of each slab alone, for up to three pairs of endings. The values are those of the pair with the highest work of separation less the cost of its two cuts, which is the potential's less what the bare slabs gain in DFT. Band edges are those of the unstrained bulk crystals in HSE06, plus any spin–orbit shift from r²SCAN in VASP, lined up by the atoms' potentials in each slab's middle, and followed to the interface along any field there.", "check_against_measurements": {"summary": "The valence offsets were compared with published measurements on 103 pairs, whatever face was measured, and the conduction offsets on 40, many of them derived from measured gaps. They were 0.91 and 0.93 eV off (root mean square). Half of the valence offsets were within 0.38 eV, but 19 missed by over 1 eV, and the worst by 3.9 eV. Sorted afterwards, those with a face that is said to be made neutral by a partly filled plane, or with a warning of a field, did no better than predicting no change, and those with a gap of over 6 eV were about 1.2 eV off. The work and the dipole are unchecked. About a fifth of the library was added after this comparison: most of its magnets, ordered alloys and semimetals, every crystal of over 24 atoms, and those with Pr, Nd or a noble gas.", "properties": {"valence offset": {"bar": "missed, with a mean error in a change of 0.92 eV, against a bar of 0.35 and 1.76 for predicting no change", "least_change_taken_as_resolved": "0.95 eV"}, "conduction offset": {"bar": "missed, with a mean error in a change of 0.70 eV, against a bar of 0.35 and 1.42 for predicting no change", "least_change_taken_as_resolved": "0.95 eV"}}}, "known_limit": "Our DFT code often warns that a k-mesh, which is shifted off Γ, lacks the crystal's symmetry. For 107 bulk crystals with that warning, the HSE06 gaps were within 0.1 eV of VASP's. Its effect on the slabs is untested.", "warnings": ["Nothing tests how far the two crystals would react in time, or whether this interface could be grown. Other faces, endings or oxygen contents can give very different values."], "caution": "Some of these results are doubtful; see the notes after them.", "substrate": {"formula": "SnO", "space_group": "P4/nmm", "lattice_lengths_A": [3.797, 3.797, 4.771], "face": "(001)", "cells_in_the_ending": 1, "outer_planes_before_relaxing": "Sn, O₂ at 1.2 Å, Sn at 2.3 Å", "on_the_relaxed_bare_face": "each element's outermost atom lies at a depth of 0.0 Å for Sn and 1.2 Å for O", "hse06_gap_eV": 0.24, "r2scan_rvv10_gap_without_spin_orbit_coupling_eV": -0.01, "spin_orbit_coupling_included": true, "bare_ionisation_energy_eV": 4.37, "bare_electron_affinity_eV": 4.13}, "film": {"formula": "Sr2Nb2O7", "space_group": "Cmc2_1", "lattice_lengths_A": [3.961, 26.652, 5.713], "face": "(010)", "cells_in_the_ending": 1, "outer_planes_before_relaxing": "SrO, O at 0.4 Å, Nb at 1.4 Å, O at 1.7 Å", "on_the_relaxed_bare_face": "each element's outermost atom lies at a depth of 0.0 Å for O, 0.7 Å for Sr and 1.3 Å for Nb", "note": "The lattice lengths are the unstrained crystal's, and the bare levels the strained film's.", "hse06_gap_eV": 4.05, "r2scan_rvv10_gap_without_spin_orbit_coupling_eV": 3.18, "spin_orbit_coupling_included": true, "bare_ionisation_energy_eV": 7.67, "bare_electron_affinity_eV": 3.62}, "fit": "2 cells of Sr₂Nb₂O₇(010) on 3 of SnO(001), with [100] along [100], in 43.3 Å² and 148 atoms; the film is strained by −0.3% and −4.1% in the plane and +2.2% along its normal", "values": {"valence_offset_eV": -3.25, "conduction_offset_eV": 0.56, "work_of_separation_J_per_m2": 0.35, "shortest_distance_across_A": 3.51, "interface_dipole_eV": 0.05, "alignment": "straddling (type I), with the lower conduction edge in SnO and the higher valence edge in SnO"}, "standard_errors": {}, "definitions": {"valence_offset_eV": "The film's valence edge less the substrate's.", "conduction_offset_eV": "The film's conduction edge less the substrate's.", "work_of_separation_J_per_m2": "The energy to part the interface into two relaxed slabs, with the film still strained.", "shortest_distance_across_A": "The shortest distance between an atom of the substrate and one of the film.", "interface_dipole_eV": "How far joining raises the film's levels against the substrate's, from where a common vacuum level puts them."}, "search": ["the learned potential PET-MAD, with D3's dispersion, relaxed 32 placings, and has a work of separation of 0.34 J/m² for this one", "SnO ends, before relaxing and in one cell of its face, in Sn, O₂ at 1.2 Å, Sn at 2.3 Å", "Sr₂Nb₂O₇ ends, before relaxing and in one cell of its face, in SrO, O at 0.4 Å, Nb at 1.4 Å, O at 1.7 Å"], "other_endings": [], "bonding": "shortest distance across 3.51 Å (O–Sn, the film's atom first); contacts within 1.17 times their covalent radii and 0.7 Å of both atoms' shortest: Sr–Sn 4.6 per nm² at 3.54–3.82 Å", "structure": {"cell_A": [[3.797, 0.0, 0.0], [0.0, 11.392, 0.0], [0.0, 0.0, 64.0]], "symbols": "Sn O O Sn Sn O O Sn Sn O O Sn Sn O O Sn Sn O O Sn Sn O O Sn Sn O O Sn Sn O O Sn Sn O O Sn Sn O O Sn Sn O O Sn Sn O O Sn Sn O O Sn Sn O O Sn Sn O O Sn O Sr O Nb O O O Nb Sr O O O O Sr Nb O O O Nb O Sr O O Sr O Nb O O O Nb Sr O O O O Sr Nb O O O Nb O Sr O O Sr O Nb O O O Nb Sr O O O O Sr Nb O O O Nb O Sr O O Sr O Nb O O O Nb Sr O O O O Sr Nb O O O Nb O Sr O", "substrate_atoms": 60, "positions_from_the_learned_potential_A": [[3.79, 1.9, 7.14], [3.79, 0.0, 8.3], [1.89, 1.9, 8.3], [1.89, 0.0, 9.46], [0.0, 1.9, 12.05], [0.0, 0.0, 13.2], [1.9, 1.9, 13.2], [1.9, 0.0, 14.35], [0.0, 1.9, 16.82], [0.0, 0.0, 17.97], [1.9, 1.9, 17.97], [1.9, 0.0, 19.12], [0.0, 1.9, 21.59], [0.0, 0.0, 22.74], [1.9, 1.9, 22.74], [1.9, 0.0, 23.89], [0.01, 1.9, 26.59], [0.01, 11.38, 27.7], [1.91, 1.89, 27.77], [1.91, 11.35, 28.83], [3.79, 5.7, 7.14], [3.79, 3.8, 8.3], [1.89, 5.7, 8.3], [1.89, 3.8, 9.46], [0.0, 5.7, 12.05], [0.0, 3.8, 13.2], [1.9, 5.7, 13.2], [1.9, 3.8, 14.35], [0.0, 5.7, 16.82], [0.0, 3.8, 17.97], [1.9, 5.7, 17.97], [1.9, 3.8, 19.12], [0.0, 5.7, 21.59], [0.0, 3.8, 22.74], [1.9, 5.7, 22.74], [1.9, 3.8, 23.89], [0.01, 5.69, 26.55], [0.01, 3.79, 27.74], [1.9, 5.69, 27.69], [1.91, 3.82, 28.88], [3.79, 9.5, 7.14], [3.79, 7.6, 8.3], [1.89, 9.5, 8.3], [1.89, 7.6, 9.46], [0.0, 9.49, 12.05], [0.0, 7.59, 13.2], [1.9, 9.49, 13.2], [1.9, 7.59, 14.35], [0.0, 9.49, 16.82], [0.0, 7.59, 17.97], [1.9, 9.49, 17.97], [1.9, 7.59, 19.12], [0.0, 9.49, 21.59], [0.0, 7.59, 22.74], [1.9, 9.49, 22.74], [1.9, 7.59, 23.89], [0.01, 9.48, 26.51], [0.01, 7.6, 27.67], [1.91, 9.5, 27.64], [1.91, 7.6, 28.86], [1.93, 3.94, 56.86], [0.03, 2.56, 56.16], [1.93, 1.07, 56.47], [1.93, 10.91, 55.56], [0.03, 4.94, 55.11], [1.93, 3.18, 54.14], [1.93, 0.35, 53.59], [1.93, 2.07, 52.68], [0.03, 4.92, 52.44], [0.03, 1.86, 52.34], [1.93, 3.48, 51.31], [1.93, 0.62, 50.84], [0.03, 4.72, 49.78], [0.03, 2.09, 49.71], [1.93, 4.96, 49.45], [1.93, 3.2, 48.54], [1.93, 0.38, 48.02], [0.03, 2.0, 47.01], [1.93, 2.3, 46.67], [1.93, 3.8, 45.66], [0.03, 11.06, 45.4], [1.93, 1.13, 45.2], [0.03, 3.99, 43.32], [1.93, 2.52, 43.12], [0.03, 0.96, 42.85], [0.03, 10.84, 41.85], [1.93, 4.84, 41.51], [0.03, 3.22, 40.5], [0.03, 0.35, 39.98], [0.03, 2.11, 39.07], [1.93, 4.94, 38.8], [1.93, 1.87, 38.73], [0.03, 3.48, 37.68], [0.03, 0.62, 37.22], [1.93, 4.71, 36.17], [1.93, 2.08, 36.1], [0.03, 4.92, 35.85], [0.03, 3.18, 34.95], [0.03, 0.33, 34.39], [1.93, 2.08, 33.43], [0.03, 2.35, 33.0], [0.03, 3.91, 32.09], [1.93, 11.1, 32.37], [0.03, 1.1, 31.67], [1.93, 9.63, 56.86], [0.03, 8.26, 56.16], [1.93, 6.76, 56.47], [1.93, 5.21, 55.56], [0.03, 10.63, 55.11], [1.93, 8.88, 54.14], [1.93, 6.04, 53.59], [1.93, 7.77, 52.68], [0.03, 10.62, 52.44], [0.03, 7.56, 52.34], [1.93, 9.17, 51.31], [1.93, 6.32, 50.84], [0.03, 10.41, 49.78], [0.03, 7.79, 49.71], [1.93, 10.65, 49.45], [1.93, 8.89, 48.54], [1.93, 6.08, 48.02], [0.03, 7.69, 47.01], [1.93, 7.99, 46.67], [1.93, 9.5, 45.66], [0.03, 5.36, 45.4], [1.93, 6.83, 45.2], [0.03, 9.68, 43.32], [1.93, 8.22, 43.12], [0.03, 6.66, 42.85], [0.03, 5.15, 41.85], [1.93, 10.54, 41.51], [0.03, 8.92, 40.5], [0.03, 6.04, 39.98], [0.03, 7.81, 39.07], [1.93, 10.64, 38.8], [1.93, 7.56, 38.73], [0.03, 9.17, 37.68], [0.03, 6.32, 37.22], [1.93, 10.4, 36.17], [1.93, 7.77, 36.09], [0.03, 10.61, 35.85], [0.03, 8.89, 34.92], [0.03, 6.03, 34.39], [1.93, 7.78, 33.41], [0.03, 8.05, 32.97], [0.03, 9.6, 32.04], [1.93, 5.4, 32.33], [0.03, 6.78, 31.66]], "relaxed_positions_A": [[3.79, 1.9, 7.14], [3.79, 0.0, 8.3], [1.89, 1.9, 8.3], [1.89, 0.0, 9.46], [0.0, 1.9, 12.05], [0.0, 0.0, 13.2], [1.9, 1.9, 13.2], [1.9, 0.0, 14.35], [0.0, 1.9, 16.82], [0.0, 0.0, 17.97], [1.9, 1.9, 17.97], [1.9, 0.0, 19.12], [0.0, 1.9, 21.59], [0.0, 0.0, 22.74], [1.9, 1.9, 22.74], [1.9, 0.0, 23.89], [0.01, 1.92, 26.49], [0.01, 11.4, 27.61], [1.9, 1.91, 27.67], [1.91, 11.37, 28.74], [3.79, 5.7, 7.14], [3.79, 3.8, 8.3], [1.89, 5.7, 8.3], [1.89, 3.8, 9.46], [0.0, 5.7, 12.05], [0.0, 3.8, 13.2], [1.9, 5.7, 13.2], [1.9, 3.8, 14.35], [0.0, 5.7, 16.82], [0.0, 3.8, 17.97], [1.9, 5.7, 17.97], [1.9, 3.8, 19.12], [0.0, 5.7, 21.59], [0.0, 3.8, 22.74], [1.9, 5.7, 22.74], [1.9, 3.8, 23.89], [0.01, 5.71, 26.46], [0.01, 3.81, 27.65], [1.91, 5.7, 27.61], [1.91, 3.83, 28.79], [3.79, 9.5, 7.14], [3.79, 7.6, 8.3], [1.89, 9.5, 8.3], [1.89, 7.6, 9.46], [0.0, 9.49, 12.05], [0.0, 7.59, 13.2], [1.9, 9.49, 13.2], [1.9, 7.59, 14.35], [0.0, 9.49, 16.82], [0.0, 7.59, 17.97], [1.9, 9.49, 17.97], [1.9, 7.59, 19.12], [0.0, 9.49, 21.59], [0.0, 7.59, 22.74], [1.9, 9.49, 22.74], [1.9, 7.59, 23.89], [0.01, 9.49, 26.42], [0.01, 7.61, 27.58], [1.91, 9.51, 27.55], [1.91, 7.63, 28.76], [1.93, 3.93, 56.8], [0.03, 2.56, 56.1], [1.93, 1.06, 56.42], [1.93, 10.9, 55.5], [0.03, 4.93, 55.05], [1.93, 3.18, 54.08], [1.92, 0.34, 53.54], [1.93, 2.07, 52.62], [0.03, 4.92, 52.38], [0.03, 1.86, 52.28], [1.92, 3.47, 51.25], [1.93, 0.62, 50.78], [0.03, 4.71, 49.72], [0.03, 2.09, 49.66], [1.92, 4.95, 49.39], [1.93, 3.19, 48.48], [1.92, 0.38, 47.96], [0.03, 1.99, 46.95], [1.92, 2.29, 46.61], [1.92, 3.8, 45.6], [0.03, 11.05, 45.35], [1.93, 1.13, 45.14], [0.03, 3.98, 43.26], [1.93, 2.52, 43.06], [0.03, 0.96, 42.79], [0.03, 10.84, 41.79], [1.93, 4.84, 41.45], [0.03, 3.22, 40.44], [0.03, 0.34, 39.92], [0.03, 2.11, 39.01], [1.92, 4.94, 38.74], [1.92, 1.86, 38.68], [0.03, 3.47, 37.62], [0.03, 0.62, 37.16], [1.93, 4.7, 36.13], [1.93, 2.07, 36.03], [0.03, 4.91, 35.79], [0.03, 3.19, 34.88], [0.03, 0.33, 34.33], [1.92, 2.05, 33.37], [0.03, 2.32, 32.93], [0.03, 3.88, 32.04], [1.92, 11.06, 32.26], [0.03, 1.08, 31.59], [1.93, 9.63, 56.8], [0.03, 8.25, 56.1], [1.93, 6.76, 56.42], [1.93, 5.21, 55.5], [0.03, 10.63, 55.05], [1.93, 8.87, 54.08], [1.92, 6.04, 53.54], [1.93, 7.76, 52.62], [0.03, 10.62, 52.38], [0.03, 7.55, 52.28], [1.92, 9.17, 51.25], [1.93, 6.32, 50.78], [0.03, 10.41, 49.72], [0.03, 7.78, 49.66], [1.92, 10.65, 49.39], [1.93, 8.89, 48.48], [1.92, 6.07, 47.96], [0.03, 7.69, 46.95], [1.92, 7.99, 46.61], [1.92, 9.5, 45.6], [0.03, 5.36, 45.35], [1.93, 6.82, 45.14], [0.03, 9.68, 43.26], [1.93, 8.21, 43.06], [0.03, 6.66, 42.79], [0.03, 5.14, 41.79], [1.93, 10.53, 41.45], [0.03, 8.91, 40.44], [0.03, 6.04, 39.92], [0.03, 7.8, 39.01], [1.92, 10.63, 38.74], [1.92, 7.56, 38.68], [0.03, 9.17, 37.62], [0.03, 6.32, 37.16], [1.93, 10.39, 36.13], [1.93, 7.77, 36.02], [0.03, 10.61, 35.78], [0.03, 8.9, 34.86], [0.03, 6.04, 34.33], [1.92, 7.76, 33.35], [0.03, 8.02, 32.9], [0.03, 9.56, 31.97], [1.92, 5.36, 32.29], [0.03, 6.74, 31.59]], "largest_force_eV_per_A": 0.032}, "notes_on_the_results": {"warnings": ["r²SCAN all but closes SnO's gap, so its edges are less sure.", "In the slab of Sr₂Nb₂O₇, the elements' potentials have shifted from the bulk's by amounts that differ by 0.29 eV, and their mean places its edges."]}, "run_times": ["structure search with the learned potential PET-MAD and D3 (148 atoms): 447 s on 16 vCPUs (AMD EPYC).", "r²SCAN+rVV10 potentials and edges of a bulk crystal in our DFT code, 2 runs (4 to 22 atoms): 7 to 8 s each on 16 vCPUs (AMD EPYC, Intel Xeon).", "HSE06 band edges of a bulk crystal in our DFT code (4 atoms): 8 s on 16 vCPUs (AMD EPYC).", "HSE06 band edges of a bulk crystal in our DFT code (22 atoms): 18 s on 60 vCPUs (AMD EPYC).", "r²SCAN+rVV10 relaxation of a slab in our DFT code, 3 runs (60 to 148 atoms): 59 to 869 s each on 16 vCPUs (AMD EPYC, Intel Xeon).", "r²SCAN+rVV10 single point of a slab in our DFT code, 3 runs (60 to 148 atoms): 27 to 207 s each on 16 vCPUs (AMD EPYC)."]}